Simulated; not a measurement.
{"series": "Adsorption of the compounds MF3 on bare bixbyite Y₂O₃(111)", "what_changes": "the central atom M", "about": "These values are gathered from the members' own records, and the series may have further members that aren't given here. A pair of members is compared in the methods that have both. The methods disagree on it if two put it in opposite orders, each by more than any stated margin, and it's otherwise too close to tell if one is within that margin. Signs are counted likewise. A percentage is null where the mean size is within the margin. Agreement between methods doesn't show that they're right.", "quantities": [{"quantity": "adsorption energy, in eV", "methods_and_checks": ["Plane-wave PAW DFT, with one adsorbate in a periodic slab's cell. A learned potential proposed the poses, r²SCAN+rVV10 relaxed the best, and the other functionals took its lowest structure, which they relaxed again on metals and left as it was elsewhere, so another form may be lower in them. Each value is for the lowest structure found in which the adsorbate stays whole, counted from the clean slab and the free adsorbate, and is negative for binding. A member that reacted in every start, or in effect in its lowest structure, is missing. Reactions weren't searched for and no barrier was calculated, so a member with no remark on a lower product may be only metastable too. Members can also differ in their cell, as each one's coverage shows, and unlike surfaces in their slab's thickness and in how fully they're ended."], "members": [{"member": "BF3", "note": "0.5 per nm²; F bonded to the surface's Y at 2.36 Å; its class is unchecked against measurements", "r²SCAN+rVV10": -2.94, "rev-vdW-DF2": -2.62, "RPBE-D3": -2.35, "HSE06-D3": -2.93, "ωB97M-V": -2.97}, {"member": "NF3", "note": "0.5 per nm²; N bonded to the surface's Y at 2.83 Å; the search also met a lower product of a reaction, at -6.41 eV in r²SCAN+rVV10; its class is unchecked against measurements", "r²SCAN+rVV10": -0.51, "rev-vdW-DF2": -0.37, "RPBE-D3": -0.21, "HSE06-D3": -0.37, "ωB97M-V": -0.47}], "agreement": {"margin": 0.05, "all methods": {"on_each_member's_sign": {"agree": 2, "disagree": 0}, "on_each_pair's_order": {"agree": 1, "disagree": 0}}, "rev-vdW-DF2 against r²SCAN+rVV10": {"on_each_member's_sign": {"agree": 2, "disagree": 0}, "on_each_pair's_order": {"agree": 1, "disagree": 0}, "mean_difference": 0.23, "mean_absolute_difference_as_percent_of_the_mean_size": 13.3, "mean_absolute_difference_in_changes_between_members_as_percent_of_their_mean_size": 7.4}, "RPBE-D3 against r²SCAN+rVV10": {"on_each_member's_sign": {"agree": 2, "disagree": 0}, "on_each_pair's_order": {"agree": 1, "disagree": 0}, "mean_difference": 0.445, "mean_absolute_difference_as_percent_of_the_mean_size": 25.8, "mean_absolute_difference_in_changes_between_members_as_percent_of_their_mean_size": 11.9}, "HSE06-D3 against r²SCAN+rVV10": {"on_each_member's_sign": {"agree": 2, "disagree": 0}, "on_each_pair's_order": {"agree": 1, "disagree": 0}, "mean_difference": 0.075, "mean_absolute_difference_as_percent_of_the_mean_size": 4.3, "mean_absolute_difference_in_changes_between_members_as_percent_of_their_mean_size": 5.3}, "ωB97M-V against r²SCAN+rVV10": {"on_each_member's_sign": {"agree": 2, "disagree": 0}, "on_each_pair's_order": {"agree": 1, "disagree": 0}, "mean_difference": 0.005, "mean_absolute_difference_as_percent_of_the_mean_size": 2.0, "mean_absolute_difference_in_changes_between_members_as_percent_of_their_mean_size": 2.9}}}]}